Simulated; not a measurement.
{"film": "amorphous In–Ga–Zn oxide (In:Ga:Zn = 10:1:1)", "defect": "one F in place of an O", "series": "F atoms in place of O in amorphous In–Ga–Zn oxide (In:Ga:Zn = 10:1:1), from site to site", "method": "Plane-wave PAW DFT in our DFT code, at the one k-point (¼, ¼, ¼) and at the film's own fixed lattice. r²SCAN found the structures, with the middle of a smooth cutoff at 330 eV in the searches and then at 540 eV. HSE06, DD-PBE0 and HISS are single points at those structures, at 510 eV. DD-PBE0 has 1/ε∞ = 0.25 of exact exchange, by the film's calculated ε∞, and HISS is a double range-separated hybrid. An even number of electrons was relaxed without spin, and then tested for a lower magnetic state in r²SCAN, but not in the hybrids. \"HSE06, relaxed\" is no single point, but has each structure converged again in HSE06. At each charge DFT relaxed starting structures about the site. Where a first round of those gave a form of the wanted sort, with an even number of electrons, a learned potential proposed more. The lowest form of that sort was taken, which needn't be the lowest in the cell. Where hops were searched, it then settled, step by step, into any lower minimum that it reaches with its charge kept, either over less than 0.2 eV or, if that minimum is no hop away, by a way no higher than its lowest hop. The film wasn't annealed about it. At +1 it's the ion F⁻ at the chosen O's site, or within 2.5 Å of it. At −1, r²SCAN searched for a form that traps two further electrons on metals, of which one lies within 4.2 Å of that site or of the ion. Where there is none, or the level (+1/−1) lies over the conduction edge, it's a shallow donor as far as this search shows, and any such trap is at most metastable. Its starts had the ion at or beside its site, so that form and level are for an ion that has had no time to diffuse away. Parting into a neutral vacancy and a distant ion is often lower, and is estimated apart, where both were calculated. That adds the vacancy's formation energy to that of the added ion that is its cell's lowest in r²SCAN, with no interaction or barrier. Charge 0 wasn't searched, since all three traps of one electron that we tested gave it to the band in a larger cell. A hop moves the defect by over 1.5 Å, or changes which anions are bonded to each other. It keeps its charge all the way, and in r²SCAN has a barrier back of at least 0.15 eV. Ways on which the charge leaves for a band weren't aimed at, and don't count. A move of under 2.5 Å counts only if the ion both loses a metal and gains one. Changing places with an O was hardly searched. A hop may only cross the void that it's in, and leaving that can take several times as much, so the lowest doesn't show how mobile it is. Its hops were aimed at places between the film's atoms. Most leave its own site vacant, though an O may move in. Those by way of a second vacancy, which may be far lower, weren't searched. A hop's barrier is r²SCAN's highest saddle over the start, with no zero-point energy or correction for images. Where it has several, those within 0.1 eV of that one were tested too, and some lower ones, as where its prefactor is large. Its rate adds the waiting time over any of them that lengthens the wait by a quarter or more in some method. An untested one may still be the slowest. A rate is along that one way, and counts no time in any minimum but the start. A hop's end may fall further. A single hop may be undone, so these aren't the activation energies of diffusion. Climbing-image nudged elastic bands (NEBs) ran towards the likeliest neighbouring minima. A saddle was sought at each hump, and any that converged was relaxed down both sides, until saddles, or NEBs with no hump, joined the two ends, or a few rounds had run. The lowest hops found are given, with each sort of end in turn. Rates are from harmonic transition-state theory with quantum modes and no thermal expansion, times Skodje and Truhlar's tunnelling factor for a parabolic barrier. A prefactor is one saddle's rate divided by exp(−barrier/kT), so it includes the zero-point energy, which the barrier leaves out. Every method's rate has r²SCAN's prefactor, in which any other mode within 15 cm⁻¹ of zero counts as 15. The modes are the whole cell's, at the lower cutoff. Structures and charges are r²SCAN's. A way that was still unjoined after a few rounds of NEBs was dropped, unless those put it under every joined hop, in which case more were run. In, Ga and Zn count as bonded to O, F or N within 2.65, 2.35 and 2.5 Å, and to Cl within 0.35 more. Two anions are bonded within 2.1 Å, or 2.3 with Cl. A metal's count of O leaves out an added O₂. Its bond to O is broken or made if it passes that length by 0.15 Å on both sides.", "film's_making": "The film is modelled by 7 cubic, periodic and stoichiometric cells of 177 atoms, with no surface and no hydrogen of their own. A learned potential cooled each from a melt, at 30 K/ps from 1,900 to 700 K, at no pressure. Most compositions were cooled more slowly, but those like this one then tend to crystallise. 1 more of this film's cells was dropped for beginning to crystallise. r²SCAN relaxed the cells to zero pressure, though a cube keeps a shear stress of about 1 GPa, and aged them: it put a vacancy (neutral, and +2) or a proton at each O, or a hydride beside each metal atom, relaxed, undid that and relaxed again, and kept any form that was over 0.04 eV lower with no O–O or metal–metal bond. A wider search can still find lower ones. A sputtered or ALD film isn't made so, and its structure may differ.", "known_errors": "At 14 sites of seven such defects in two compositions, r²SCAN's search was repeated with about twice the starts and paths. Two, of F and Cl in an O's place, found lower starts and hadn't ended. Of the others' 14 lowest barriers, eight stayed within 0.05 eV, and six fell, by 3 to 23%, so a lower hop is often missed. Converged again in cells four times as large, in r²SCAN at the lower cutoff, 13 barriers moved by 0.06 eV (root mean square; 4% of their mean), and one of them by about 20%. Another, which moves 26 atoms, didn't converge there. At the same structures, 94 r²SCAN barriers, none of them O₂'s, differed in VASP by 0.05 eV (root mean square; 4% of their mean), and the oxide ion's by 9%. Against the RPA at the same structures, 131 barriers of F, Cl, N₂ and the oxide ion differed by 8% in r²SCAN, 4% in HSE06, 5% in DD-PBE0 and 14% in HISS (root mean squares, over their mean of 1.3 eV). These defects' prefactors weren't tested, and nor was the harmonic approximation.", "lab_check": "We know of no measured barrier or rate that is surely this defect's, so these values are unchecked.", "cell": {"atoms": "In60 Ga6 Zn6 O105", "side_Å": 13.36, "film's_density_g/cm³": 6.57}, "site": "cell 4, site 130 (In2Ga), an O that was chosen at random, apart from its cell's others", "charges": [{"charge": "+1", "start": {"it_is": "a fluoride ion", "its_anions": [{"atom": "F", "its_metals_(and_how_many_O_each_has)": "Ga at 1.92 Å (3 O), In at 2.35 Å (5 O)", "Bader_charge_e": -0.81}]}, "search": "18 relaxations at neighbouring places, 12 NEBs and 9 saddles, some of which may be the same", "hops": [{"hop": "F moves to another place", "its_move_Å": 3.99, "its_metals": {"kept": "Ga", "lost": "In", "gained": "In2"}, "from_its_site_at_the_start_and_the_end_Å": [0.3, 4.2], "an_O_ends_within_1_Å_of_where_it_was": false, "saddles_on_the_way": 1, "film's_change": {"furthest_move": "F by 3.99 Å", "move_over_0.5_Å": "1 F, 1 Ga and 1 O", "bonds_made": "1 Ga–O"}, "saddle": {"its_unstable_mode_moves_most": "F", "its_anions": [{"atom": "F", "its_metals_(and_how_many_O_each_has)": "Ga at 1.93 Å (3 O)", "Bader_charge_e": -0.81}], "atoms_within_3.5_Å_of_the_moving_F_xyz": "F 0.00 0.00 0.00; Ga -1.43 -0.46 1.21; O -1.95 -1.71 0.05; O -0.63 0.43 2.56; In -1.04 -1.87 -1.84; In 2.02 -2.02 -0.46; O -0.03 2.59 -1.34; O 0.97 -1.93 -2.21; O 1.81 1.84 1.71; O 0.78 -3.02 0.84; O 3.17 -0.54 0.36; In -0.31 2.42 2.17; O -1.45 -0.20 -2.98; In 1.89 2.74 -0.19; In 2.52 -0.21 2.30", "imaginary_wavenumber_cm⁻¹": 94}, "end": {"it_is": "a fluoride ion", "its_anions": [{"atom": "F", "its_metals_(and_how_many_O_each_has)": "In at 2.16 Å (5 O), Ga at 2.18 Å (4 O), In at 2.28 Å (4 O)", "Bader_charge_e": -0.8}]}, "end_over_the_start_eV": {"r²SCAN": 1.13, "HSE06": 1.23, "DD-PBE0": 1.23, "HISS": 1.28, "HSE06, relaxed": 1.24}, "barrier_eV": {"r²SCAN": 1.77, "HSE06": 1.88, "DD-PBE0": 1.88, "HISS": 2.06, "HSE06, relaxed": 1.87}, "barrier's_range_across_methods": {"eV": 0.29, "percent_of_their_mean": 15}, "zero-point_change_eV": -0.03, "rates": {"100 °C": {"prefactor_THz": 41.0, "log10_of_the_rate_per_second": {"r²SCAN": -10.3, "HSE06": -11.7, "DD-PBE0": -11.8, "HISS": -14.3, "HSE06, relaxed": -11.6}, "range_in_decades": 4.0}, "250 °C": {"prefactor_THz": 37.0, "log10_of_the_rate_per_second": {"r²SCAN": -3.5, "HSE06": -4.5, "DD-PBE0": -4.6, "HISS": -6.3, "HSE06, relaxed": -4.4}, "range_in_decades": 2.8}, "400 °C": {"prefactor_THz": 36.0, "log10_of_the_rate_per_second": {"r²SCAN": 0.3, "HSE06": -0.5, "DD-PBE0": -0.5, "HISS": -1.9, "HSE06, relaxed": -0.4}, "range_in_decades": 2.2}}}], "barriers_of_the_other_hops_that_were_found,_in_r²SCAN_at_the_lower_cutoff_eV": [2.03, 2.87, 2.98, 3.31]}], "note_on_the_runs": "A run of rough relaxations has up to four, with the time of all and the steps of the longest.", "run_times": ["rough r²SCAN relaxations of a search, in our DFT code, 5 runs (177 atoms): 887 to 1,590 s each on 4 vCPUs (Intel Xeon).", "rough r²SCAN bands, with their saddles and descents, in our DFT code, 12 runs (177 atoms): 449 to 4,613 s each on 4 vCPUs (AMD EPYC, Intel Xeon).", "r²SCAN saddle search and single point, in our DFT code (177 atoms): 468 s on 8 vCPUs (Intel Xeon).", "single points in HSE06, DD-PBE0, HISS, with the search for lower states, in our DFT code, 2 runs (177 atoms): 57 to 63 s each on one H100.", "HSE06 saddle search and single point, in our DFT code (177 atoms): 35 s on one H100.", "r²SCAN relaxation and single point, in our DFT code (177 atoms): 369 s on 8 vCPUs (Intel Xeon).", "HSE06 relaxation and single point, in our DFT code (177 atoms): 31 s on one H100.", "the whole cell's rough r²SCAN force constants, by finite differences, in our DFT code, 2 runs (177 atoms): 239 to 256 s each on one H100."]}